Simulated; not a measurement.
{"solid": "Nb5N6", "about": "A crystal that was tested as a rival to conductors in their atomic layer deposition. It may be unstable, or no solid at these temperatures. It was relaxed from a database's structure, with no shaking. No other forms were searched, so this needn't be the lowest or the usual one.", "method": "Plane-wave PAW DFT, with no Hubbard U or spin–orbit coupling. rev-vdW-DF2 made the structures, and the other functionals are single points on those. Each energy had a search for lower electronic states, and is extrapolated to no smearing. optB88-vdW is close kin to rev-vdW-DF2, so their agreement shows little, and RPBE has no dispersion, which leaves layered and molecular crystals strained or unbound. Every functional's thermal terms come from rev-vdW-DF2's harmonic phonons (by phonopy), at a fixed volume, with no electronic, magnetic or configurational entropy. Melting, sublimation and other changes of phase are ignored.", "lab_check": "This sort of solid hasn't been checked against measurements here.", "formation_in_eV_an_atom": {"from": "solid Nb and N₂ as an ideal gas at 1 bar", "static_energy": {"rev-vdW-DF2": -1.26, "r²SCAN+rVV10": -1.353, "optB88-vdW": -1.28, "RPBE": -0.92}, "agreement_on_that": "The methods agree on the sign, and range over 0.43 eV an atom, or 36% of their mean.", "enthalpy_at_298_K": {"rev-vdW-DF2": -1.258, "r²SCAN+rVV10": -1.352, "optB88-vdW": -1.279, "RPBE": -0.919}, "free_energy_at_200_°C": {"rev-vdW-DF2": -1.002, "r²SCAN+rVV10": -1.096, "optB88-vdW": -1.022, "RPBE": -0.662}, "free_energy_at_300_°C": {"rev-vdW-DF2": -0.948, "r²SCAN+rVV10": -1.042, "optB88-vdW": -0.969, "RPBE": -0.609}, "free_energy_at_400_°C": {"rev-vdW-DF2": -0.896, "r²SCAN+rVV10": -0.989, "optB88-vdW": -0.916, "RPBE": -0.556}}, "in_rev-vdW-DF2": {"space_group": "P6_3/mcm (193)", "volume_in_Å³_an_atom": 11.1, "shortest_distances_in_Å": {"Nb–Nb": 2.932, "N–N": 2.653, "N–Nb": 2.14}, "structure": {"cell": {"a_Å": 5.21, "b_Å": 5.21, "c_Å": 10.384, "alpha": 90.0, "beta": 90.0, "gamma": 120.0}, "fractional_positions": "Nb 0.3333 0.6667 0.5000; Nb 0.6667 0.3333 0.0000; Nb 0.6667 0.3333 0.5000; Nb 0.3333 0.6667 0.0000; Nb 0.6751 0.0000 0.7500; Nb 0.6751 0.6751 0.2500; Nb 0.0000 0.3249 0.2500; Nb 0.0000 0.6751 0.7500; Nb 0.3249 0.3249 0.7500; Nb 0.3249 0.0000 0.2500; N 0.3389 0.3389 0.3777; N 0.6611 0.0000 0.3777; N 0.0000 0.6611 0.3777; N 0.0000 0.3389 0.8777; N 0.6611 0.0000 0.1223; N 0.6611 0.6611 0.8777; N 0.3389 0.0000 0.8777; N 0.6611 0.6611 0.6223; N 0.0000 0.3389 0.6223; N 0.0000 0.6611 0.1223; N 0.3389 0.0000 0.6223; N 0.3389 0.3389 0.1223"}, "phonons": {"atoms_in_the_supercell": 66, "highest_in_cm⁻¹_with_no_LO–TO_splitting": 662, "zero_point_energy_in_eV_an_atom": 0.073, "entropy_at_298_K_in_J/K_a_mole_of_formula_units": 180.4}}, "run_times": ["rev-vdW-DF2 relaxation of a crystal (22 atoms): 9 s on 16 vCPUs (AMD EPYC).", "rev-vdW-DF2 single point, with a search for lower electronic states (22 atoms): 32 s on 16 vCPUs (AMD EPYC).", "r²SCAN+rVV10 single point, with a search for lower electronic states (22 atoms): 90 s on 16 vCPUs (AMD EPYC).", "optB88-vdW single point, with a search for lower electronic states (22 atoms): 29 s on 16 vCPUs (AMD EPYC).", "RPBE single point, with a search for lower electronic states (22 atoms): 29 s on 16 vCPUs (AMD EPYC).", "rev-vdW-DF2 forces for phonopy's finite displacements, in the DFT code (66 atoms): 133 s on 16 vCPUs (AMD EPYC)."]}